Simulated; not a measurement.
{"material": "I4₁/amd YSi₂(103) on P4₂/mnm MgF₂(100)", "family": "metals on semiconductors and insulators", "design": {"substrate": "MgF2", "film": "YSi2", "fit": 1}, "method": "One abrupt interface between two stoichiometric slabs in vacuum, at 0 K, with the film strained to the substrate. Indices are on the axes of each space group's standard setting. Each crystal was relaxed beforehand in r²SCAN+rVV10 in VASP. The learned potential PET-MAD ranked its faces and endings, and with D3 chose the arrangement, and but for magnetic metals and some other magnets set the film's thinning and inner displacements and each slab's far face, which DFT holds as they are. r²SCAN+rVV10 in our DFT code (PAW, 480 eV, dipole correction) relaxed up to 6 Å on each side of the interface, and the same atoms of each slab alone, for up to three pairs of endings. The values are those of the pair with the highest work of separation less the cost of its two cuts, which is the potential's less what the bare slabs gain in DFT. Band edges are those of the unstrained bulk crystals in HSE06, plus any spin–orbit shift from r²SCAN in VASP, lined up by the atoms' potentials in each slab's middle, and followed to the interface along any field there.", "check_against_measurements": {"summary": "The barriers were compared with published measurements on 249 pairs, whatever face was measured and with a pair's two barriers related by its measured gap, and were 0.45 eV off for electrons and 0.53 for holes (root mean square), with the largest misses on wide gaps. Their differences between two substrates under one metal beat predicting none, though for electrons only narrowly without the gaps of over 5 eV, but those between two metals on one substrate didn't: they were 0.44 eV off against 0.38, though 70% of those measured at 0.2 eV or more had the right sign. The works were compared with those of 62 pairs, mostly from liquid drops on ceramics or glass and then raised by 28% (the median by which the solid metals' calculated surface energies exceed their liquids' measured surface tensions), and were 0.76 J/m² too high on average, most of all on nitrides, SiC and diamond, and their differences were worse than predicting none (1.04 against 0.54 J/m²). The dipole is unchecked. Where two metals' barriers were calculated to differ by 0.65 eV or more, the measured difference was typically a third of that, so a ranking of metals is the calculation's, and may not hold in real contacts. The 25 electron barriers that were calculated at 0.6 eV or less, with 1.5 eV or more for holes, were 0.5 eV too low on average. About a fifth of the library was added after this comparison: most of its magnets, ordered alloys and semimetals, every crystal of over 24 atoms, and those with Pr, Nd or a noble gas. Eleven electron barriers with those metals, seven of them Cr's, were then 0.77 eV off, or 0.43 without Cr on BN, which was 2.2 eV too low. Three more were stopped unfinished.", "properties": {"electron barrier": {"bar": "missed, with an error in a change of substrate of 0.63 eV, against a bar of 0.40 and 1.31 for predicting no change", "least_change_taken_as_resolved": "0.65 eV"}, "hole barrier": {"bar": "missed, with an error in a change of substrate of 0.80 eV, against a bar of 0.40 and 1.71 for predicting no change", "least_change_taken_as_resolved": "0.8 eV"}}, "failed": {"a barrier's change between two metals on one substrate": "an error of 0.44 eV, against a bar of 0.40 and 0.38 for predicting no change", "work of separation": "an error in a change of 1.04 J/m², against a bar of 0.45 and 0.54 for predicting no change"}}, "known_limit": "Against measurements of liquid metals on crystals with a gap, this method's works of separation did worse than predicting no change. They are those of ideal, clean faces, and can be many times the measured ones, above all on diamond, SiC and nitrides.", "warnings": ["Nothing tests how far the two crystals would react in time, or whether this interface could be grown. Other faces, endings or oxygen contents can give very different values."], "substrate": {"formula": "MgF2", "space_group": "P4_2/mnm", "lattice_lengths_A": [4.586, 4.586, 3.027], "face": "(100)", "cells_in_the_ending": 1, "outer_planes_before_relaxing": "F, Mg at 0.9 Å, F at 1.8 Å, F at 2.3 Å", "on_the_relaxed_bare_face": "each element's outermost atom lies at a depth of 0.0 Å for F and 1.0 Å for Mg", "hse06_gap_eV": 9.63, "r2scan_rvv10_gap_without_spin_orbit_coupling_eV": 8.14, "spin_orbit_coupling_included": false, "bare_ionisation_energy_eV": 11.62, "bare_electron_affinity_eV": 1.99}, "film": {"formula": "YSi2", "space_group": "I4_1/amd", "lattice_lengths_A": [3.953, 3.953, 14.593], "face": "(103)", "cells_in_the_ending": 1, "outer_planes_before_relaxing": "Si, YSi at 0.8 Å, YSi at 1.6 Å, Si at 2.3 Å", "on_the_relaxed_bare_face": "each element's outermost atom lies at a depth of 0.0 Å for Si and 0.9 Å for Y", "note": "The lattice lengths are the unstrained crystal's, and the bare levels the strained film's.", "bare_work_function_eV": 4.35}, "fit": "3 cells of YSi₂(103) on 8 of MgF₂(100), with [33-1] along [01-1], in 111.1 Å² and 264 atoms; the film is strained by +2.1% and −2.4% in the plane and +0.4% along its normal", "values": {"electron_barrier_eV": 2.58, "hole_barrier_eV": 7.05, "work_of_separation_J_per_m2": 0.6, "shortest_distance_across_A": 2.31, "interface_dipole_eV": -0.23}, "standard_errors": {}, "definitions": {"electron_barrier_eV": "The substrate's conduction edge less the Fermi level.", "hole_barrier_eV": "The Fermi level less the substrate's valence edge.", "work_of_separation_J_per_m2": "The energy to part the interface into two relaxed slabs, with the film still strained.", "shortest_distance_across_A": "The shortest distance between an atom of the substrate and one of the film.", "interface_dipole_eV": "How far joining raises the film's levels against the substrate's, from where a common vacuum level puts them."}, "search": ["the learned potential PET-MAD, with D3's dispersion, relaxed 32 placings, and has a work of separation of 0.68 J/m² for this one", "MgF₂ ends, before relaxing and in one cell of its face, in F, Mg at 0.9 Å, F at 1.8 Å, F at 2.3 Å", "YSi₂ ends, before relaxing and in one cell of its face, in Si, YSi at 0.8 Å, YSi at 1.6 Å, Si at 2.3 Å"], "other_endings": [], "bonding": "shortest distance across 2.31 Å (Y–F, the film's atom first); contacts within 1.17 times their covalent radii and 0.7 Å of both atoms' shortest: Y–F 5.4 per nm² at 2.31–2.65 Å, Si–Mg 3.6 per nm² at 2.78–2.95 Å", "structure": {"cell_A": [[6.053, 9.173, 0.0], [-6.053, 9.173, 0.0], [0.0, 0.0, 44.8]], "symbols": "F Mg F F Mg F F Mg F F Mg F F Mg F F Mg F F Mg F F Mg F F Mg F F Mg F F Mg F F Mg F F Mg F F Mg F F Mg F F Mg F F Mg F F Mg F F Mg F F Mg F F Mg F F Mg F F Mg F F Mg F F Mg F F Mg F F Mg F F Mg F F Mg F F Mg F F Mg F F Mg F F Mg F F Mg F F Mg F F Mg F F Mg F F Mg F F Mg F F Mg F F Mg F F Mg F F Mg F F Mg F F Mg F F Mg F F Mg F F Mg F F Mg F F Mg F F Mg F F Mg F F Mg F F Mg F F Mg F F Mg F F Mg F F Mg F F Mg F F Mg F F Mg F F Mg F F Mg F F Mg F Si Si Y Y Si Si Si Si Y Y Si Si Si Si Y Y Si Si Si Si Y Y Si Si Si Si Y Y Si Si Si Si Y Y Si Si Si Si Y Y Si Si Si Si Y Y Si Si Si Si Y Y Si Si Si Si Y Y Si Si Si Si Y Y Si Si Si Si Y Y Si Si", "substrate_atoms": 192, "positions_from_the_learned_potential_A": [[-3.03, 6.22, 6.97], [-1.51, 6.82, 7.95], [-3.03, 7.89, 8.8], [-1.51, 5.54, 9.41], [-3.03, 4.59, 10.29], [-1.51, 8.25, 11.18], [-3.03, 5.96, 11.7], [-1.51, 6.88, 12.6], [-3.03, 7.78, 13.51], [-1.51, 5.49, 13.99], [-3.03, 4.59, 14.89], [-1.51, 8.27, 15.8], [-3.03, 5.97, 16.28], [-1.51, 6.88, 17.19], [-3.03, 7.78, 18.09], [-1.51, 5.49, 18.58], [-3.03, 4.59, 19.48], [-1.52, 8.27, 20.41], [-3.02, 5.95, 20.96], [-1.51, 6.93, 21.8], [-3.03, 7.86, 22.75], [-1.5, 5.67, 23.31], [3.03, 13.72, 23.91], [-1.38, 8.28, 25.07], [-3.03, 10.81, 6.97], [-1.51, 11.41, 7.95], [-3.03, 12.48, 8.8], [-1.51, 10.13, 9.41], [-3.03, 9.18, 10.29], [-1.51, 12.83, 11.18], [-3.03, 10.55, 11.7], [-1.51, 11.47, 12.6], [-3.03, 12.37, 13.51], [-1.51, 10.08, 13.99], [-3.03, 9.17, 14.89], [-1.51, 12.85, 15.8], [-3.03, 10.56, 16.28], [-1.51, 11.47, 17.19], [-3.03, 12.37, 18.09], [-1.51, 10.08, 18.58], [-3.03, 9.17, 19.48], [-1.52, 12.85, 20.42], [-3.03, 10.54, 20.97], [-1.53, 11.48, 21.84], [-3.03, 12.39, 22.85], [-1.49, 10.15, 23.35], [-3.03, 9.17, 24.21], [-1.36, 13.03, 25.28], [-0.0, 1.64, 6.97], [-4.54, 11.41, 7.95], [-0.0, 3.31, 8.8], [-4.54, 10.13, 9.41], [-0.0, 0.0, 10.29], [1.51, 3.66, 11.18], [0.0, 1.37, 11.7], [1.51, 2.29, 12.6], [-0.0, 3.2, 13.51], [-4.54, 10.08, 13.99], [0.0, 0.0, 14.89], [1.51, 3.68, 15.8], [-0.0, 1.39, 16.28], [1.51, 2.29, 17.19], [-0.0, 3.2, 18.09], [-4.54, 10.08, 18.58], [0.0, 0.0, 19.48], [1.52, 3.67, 20.42], [0.03, 1.36, 20.92], [-4.52, 11.48, 21.83], [0.01, 3.26, 22.66], [-4.57, 10.16, 23.35], [5.96, 9.18, 24.1], [1.35, 3.87, 25.27], [-0.0, 6.22, 6.97], [1.51, 6.82, 7.95], [-0.0, 7.89, 8.8], [1.51, 5.54, 9.41], [-0.0, 4.59, 10.29], [1.51, 8.25, 11.18], [0.0, 5.96, 11.7], [1.51, 6.88, 12.6], [0.0, 7.78, 13.51], [1.51, 5.49, 13.99], [0.0, 4.59, 14.89], [1.51, 8.27, 15.8], [0.0, 5.97, 16.28], [1.51, 6.88, 17.19], [0.0, 7.78, 18.09], [1.51, 5.49, 18.58], [0.0, 4.59, 19.48], [1.5, 8.24, 20.39], [-0.03, 5.93, 20.95], [1.5, 6.82, 21.78], [0.04, 7.83, 22.7], [1.52, 5.56, 23.37], [-0.05, 4.55, 24.12], [1.72, 8.3, 24.94], [-0.0, 10.81, 6.97], [1.51, 11.41, 7.95], [-0.0, 12.48, 8.8], [1.51, 10.13, 9.41], [-0.0, 9.18, 10.29], [1.51, 12.83, 11.18], [0.0, 10.55, 11.7], [1.51, 11.47, 12.6], [0.0, 12.37, 13.51], [1.51, 10.08, 13.99], [0.0, 9.17, 14.89], [1.51, 12.85, 15.8], [-0.0, 10.56, 16.28], [1.51, 11.47, 17.19], [0.0, 12.37, 18.09], [1.51, 10.08, 18.58], [0.0, 9.17, 19.48], [1.5, 12.84, 20.36], [-0.03, 10.53, 20.93], [1.49, 11.49, 21.72], [-0.01, 12.43, 22.68], [1.51, 10.2, 23.21], [0.09, 9.18, 24.12], [1.64, 12.87, 24.84], [-0.0, 15.4, 6.97], [1.51, 16.0, 7.95], [-0.0, 17.07, 8.8], [1.51, 14.71, 9.41], [-0.0, 13.76, 10.29], [-4.54, 8.25, 11.18], [0.0, 15.13, 11.7], [1.51, 16.05, 12.6], [-0.0, 16.96, 13.51], [1.51, 14.66, 13.99], [-0.0, 13.76, 14.89], [-4.54, 8.27, 15.8], [0.0, 15.15, 16.28], [1.51, 16.05, 17.19], [-0.0, 16.96, 18.09], [1.51, 14.66, 18.58], [-0.0, 13.76, 19.48], [-4.53, 8.27, 20.41], [0.03, 15.1, 20.95], [-4.54, 6.93, 21.8], [-0.04, 17.0, 22.69], [1.51, 14.83, 23.31], [0.06, 13.72, 24.14], [-4.69, 8.29, 25.07], [3.03, 6.22, 6.97], [-1.51, 16.0, 7.95], [3.03, 7.89, 8.8], [-1.51, 14.71, 9.41], [3.03, 4.59, 10.29], [4.54, 8.25, 11.18], [3.03, 5.96, 11.7], [4.54, 6.88, 12.6], [3.03, 7.78, 13.51], [-1.51, 14.66, 13.99], [3.03, 4.59, 14.89], [4.54, 8.27, 15.8], [3.03, 5.97, 16.28], [4.54, 6.88, 17.19], [3.03, 7.78, 18.09], [-1.51, 14.66, 18.58], [3.03, 4.59, 19.48], [4.55, 8.24, 20.39], [3.03, 5.89, 20.94], [-1.5, 15.99, 21.78], [3.03, 7.78, 22.56], [-1.51, 14.73, 23.38], [-3.03, 13.73, 24.33], [4.34, 8.29, 24.93], [3.03, 10.81, 6.97], [4.54, 11.41, 7.95], [3.03, 12.48, 8.8], [4.54, 10.13, 9.41], [3.03, 9.18, 10.29], [-1.51, 3.66, 11.18], [3.03, 10.55, 11.7], [-1.51, 2.29, 12.6], [3.03, 12.37, 13.51], [4.54, 10.08, 13.99], [3.03, 9.17, 14.89], [-1.51, 3.68, 15.8], [3.03, 10.56, 16.28], [-1.51, 2.29, 17.19], [3.03, 12.37, 18.09], [4.54, 10.08, 18.58], [3.03, 9.17, 19.48], [-1.5, 3.67, 20.36], [3.03, 10.51, 20.92], [-1.49, 2.32, 21.72], [3.03, 12.45, 22.5], [4.54, 10.2, 23.2], [3.03, 9.17, 23.81], [-1.61, 3.68, 24.81], [2.99, 11.71, 37.83], [2.99, 7.71, 37.28], [-1.04, 4.56, 36.97], [5.01, 9.91, 36.37], [-1.04, 15.96, 36.45], [2.99, 12.05, 35.57], [-3.06, 5.11, 34.8], [2.99, 10.33, 34.02], [3.0, 7.28, 34.06], [-1.04, 3.32, 33.25], [5.01, 9.45, 33.3], [-3.06, 5.49, 32.54], [5.01, 7.69, 31.79], [2.99, 12.93, 30.98], [2.99, 9.86, 31.02], [-1.04, 5.91, 30.25], [-1.04, 2.87, 30.25], [4.99, 8.13, 29.53], [5.02, 10.32, 28.72], [-3.05, 6.42, 27.88], [2.99, 12.45, 27.91], [3.0, 8.63, 27.0], [-1.02, 5.51, 27.14], [-1.02, 1.61, 26.5], [0.97, 2.54, 37.83], [-5.08, 7.71, 37.28], [2.99, 4.56, 36.97], [-3.07, 9.91, 36.37], [-3.06, 6.79, 36.45], [0.97, 2.88, 35.57], [0.98, 5.11, 34.8], [-5.08, 10.33, 34.02], [0.98, 16.46, 34.06], [-3.06, 12.5, 33.25], [-3.06, 9.45, 33.3], [0.98, 5.49, 32.54], [-3.06, 7.69, 31.79], [0.97, 3.77, 30.97], [-5.08, 9.87, 31.03], [2.99, 5.95, 30.24], [-3.06, 12.08, 30.23], [-3.06, 8.08, 29.52], [-3.05, 10.31, 28.77], [0.97, 6.47, 27.93], [1.02, 3.34, 27.75], [-5.04, 8.65, 27.29], [3.0, 5.62, 27.09], [-3.05, 10.71, 26.56], [-1.05, 11.71, 37.83], [-1.04, 7.71, 37.28], [0.97, 13.73, 36.97], [0.97, 9.91, 36.37], [0.98, 6.79, 36.45], [-1.05, 12.05, 35.57], [-1.04, 14.28, 34.8], [-1.04, 10.33, 34.02], [-1.04, 7.28, 34.06], [0.97, 12.5, 33.25], [0.98, 9.45, 33.3], [-1.04, 14.66, 32.54], [0.98, 7.69, 31.79], [-1.04, 12.94, 30.97], [-1.04, 9.86, 31.03], [0.97, 15.09, 30.25], [0.97, 12.04, 30.25], [0.99, 8.13, 29.53], [0.98, 10.32, 28.72], [-1.03, 15.64, 27.94], [-1.08, 12.51, 27.74], [-1.07, 8.64, 27.3], [0.95, 14.69, 27.13], [0.95, 10.77, 26.51]], "relaxed_positions_A": [[-3.03, 6.22, 6.97], [-1.51, 6.82, 7.95], [-3.03, 7.89, 8.8], [-1.51, 5.54, 9.41], [-3.03, 4.59, 10.29], [-1.51, 8.25, 11.18], [-3.03, 5.96, 11.7], [-1.51, 6.88, 12.6], [-3.03, 7.78, 13.51], [-1.51, 5.49, 13.99], [-3.03, 4.59, 14.89], [-1.51, 8.27, 15.8], [-3.03, 5.97, 16.28], [-1.51, 6.88, 17.19], [-3.03, 7.78, 18.09], [-1.51, 5.49, 18.58], [-3.03, 4.59, 19.48], [-1.52, 8.26, 20.38], [-3.03, 5.96, 20.94], [-1.51, 6.94, 21.82], [-3.03, 7.87, 22.73], [-1.5, 5.67, 23.3], [3.03, 13.73, 23.92], [-1.38, 8.27, 25.05], [-3.03, 10.81, 6.97], [-1.51, 11.41, 7.95], [-3.03, 12.48, 8.8], [-1.51, 10.13, 9.41], [-3.03, 9.18, 10.29], [-1.51, 12.83, 11.18], [-3.03, 10.55, 11.7], [-1.51, 11.47, 12.6], [-3.03, 12.37, 13.51], [-1.51, 10.08, 13.99], [-3.03, 9.17, 14.89], [-1.51, 12.85, 15.8], [-3.03, 10.56, 16.28], [-1.51, 11.47, 17.19], [-3.03, 12.37, 18.09], [-1.51, 10.08, 18.58], [-3.03, 9.17, 19.48], [-1.52, 12.84, 20.4], [-3.03, 10.54, 20.95], [-1.53, 11.48, 21.85], [-3.03, 12.39, 22.82], [-1.48, 10.13, 23.32], [-3.03, 9.16, 24.23], [-1.36, 12.98, 25.21], [-0.0, 1.64, 6.97], [-4.54, 11.41, 7.95], [-0.0, 3.31, 8.8], [-4.54, 10.13, 9.41], [-0.0, 0.0, 10.29], [1.51, 3.66, 11.18], [0.0, 1.37, 11.7], [1.51, 2.29, 12.6], [0.0, 3.2, 13.51], [-4.54, 10.08, 13.99], [0.0, 0.0, 14.89], [1.51, 3.68, 15.8], [0.0, 1.39, 16.28], [1.51, 2.29, 17.19], [0.0, 3.2, 18.09], [-4.54, 10.08, 18.58], [0.0, 0.0, 19.48], [1.52, 3.66, 20.4], [0.03, 1.37, 20.9], [-4.52, 11.48, 21.85], [0.02, 3.28, 22.63], [-4.57, 10.13, 23.32], [5.96, 9.17, 24.13], [1.35, 3.8, 25.21], [-0.0, 6.22, 6.97], [1.51, 6.82, 7.95], [-0.0, 7.89, 8.8], [1.51, 5.54, 9.41], [-0.0, 4.59, 10.29], [1.51, 8.25, 11.18], [0.0, 5.96, 11.7], [1.51, 6.88, 12.6], [0.0, 7.78, 13.51], [1.51, 5.49, 13.99], [0.0, 4.59, 14.89], [1.51, 8.27, 15.8], [0.0, 5.97, 16.28], [1.51, 6.88, 17.19], [0.0, 7.78, 18.09], [1.51, 5.49, 18.58], [0.0, 4.59, 19.48], [1.5, 8.22, 20.37], [-0.02, 5.94, 20.93], [1.5, 6.82, 21.81], [0.04, 7.85, 22.68], [1.52, 5.55, 23.36], [-0.05, 4.55, 24.13], [1.73, 8.27, 24.91], [-0.0, 10.81, 6.97], [1.51, 11.41, 7.95], [-0.0, 12.48, 8.8], [1.51, 10.13, 9.41], [-0.0, 9.18, 10.29], [1.51, 12.83, 11.18], [0.0, 10.55, 11.7], [1.51, 11.47, 12.6], [0.0, 12.37, 13.51], [1.51, 10.08, 13.99], [0.0, 9.17, 14.89], [1.51, 12.85, 15.8], [0.0, 10.56, 16.28], [1.51, 11.47, 17.19], [0.0, 12.37, 18.09], [1.51, 10.08, 18.58], [0.0, 9.17, 19.48], [1.5, 12.83, 20.33], [-0.03, 10.54, 20.91], [1.49, 11.5, 21.74], [-0.01, 12.45, 22.64], [1.51, 10.18, 23.18], [0.09, 9.17, 24.14], [1.62, 12.81, 24.75], [-0.0, 15.4, 6.97], [1.51, 16.0, 7.95], [-0.0, 17.07, 8.8], [1.51, 14.71, 9.41], [-0.0, 13.76, 10.29], [-4.54, 8.25, 11.18], [0.0, 15.13, 11.7], [1.51, 16.05, 12.6], [0.0, 16.96, 13.51], [1.51, 14.66, 13.99], [0.0, 13.76, 14.89], [-4.54, 8.27, 15.8], [0.0, 15.15, 16.28], [1.51, 16.05, 17.19], [0.0, 16.96, 18.09], [1.51, 14.66, 18.58], [0.0, 13.76, 19.48], [-4.53, 8.26, 20.38], [0.02, 15.11, 20.93], [-4.54, 6.94, 21.82], [-0.04, 17.02, 22.68], [1.5, 14.84, 23.3], [0.05, 13.72, 24.15], [-4.68, 8.27, 25.05], [3.03, 6.22, 6.97], [-1.51, 16.0, 7.95], [3.03, 7.89, 8.8], [-1.51, 14.71, 9.41], [3.03, 4.59, 10.29], [4.54, 8.25, 11.18], [3.03, 5.96, 11.7], [4.54, 6.88, 12.6], [3.03, 7.78, 13.51], [-1.51, 14.66, 13.99], [3.03, 4.59, 14.89], [4.54, 8.27, 15.8], [3.03, 5.97, 16.28], [4.54, 6.88, 17.19], [3.03, 7.78, 18.09], [-1.51, 14.66, 18.58], [3.03, 4.59, 19.48], [4.55, 8.22, 20.37], [3.03, 5.9, 20.93], [-1.51, 15.99, 21.81], [3.03, 7.82, 22.53], [-1.52, 14.72, 23.37], [-3.03, 13.7, 24.37], [4.33, 8.26, 24.9], [3.03, 10.81, 6.97], [4.54, 11.41, 7.95], [3.03, 12.48, 8.8], [4.54, 10.13, 9.41], [3.03, 9.18, 10.29], [-1.51, 3.66, 11.18], [3.03, 10.55, 11.7], [-1.51, 2.29, 12.6], [3.03, 12.37, 13.51], [4.54, 10.08, 13.99], [3.03, 9.17, 14.89], [-1.51, 3.68, 15.8], [3.03, 10.56, 16.28], [-1.51, 2.29, 17.19], [3.03, 12.37, 18.09], [4.54, 10.08, 18.58], [3.03, 9.17, 19.48], [-1.5, 3.66, 20.32], [3.03, 10.52, 20.9], [-1.49, 2.33, 21.73], [3.02, 12.48, 22.46], [4.55, 10.18, 23.17], [3.03, 9.19, 23.82], [-1.61, 3.63, 24.73], [3.0, 11.69, 37.8], [3.0, 7.69, 37.25], [-1.03, 4.54, 36.95], [5.01, 9.88, 36.35], [-1.03, 15.94, 36.42], [3.0, 12.03, 35.54], [-3.05, 5.09, 34.78], [3.0, 10.31, 34.0], [3.0, 7.26, 34.03], [-1.03, 3.3, 33.22], [5.02, 9.42, 33.28], [-3.05, 5.46, 32.51], [5.02, 7.67, 31.76], [3.0, 12.89, 30.94], [3.0, 9.8, 31.0], [-1.02, 5.88, 30.23], [-1.03, 2.81, 30.21], [5.01, 8.05, 29.49], [5.02, 10.25, 28.69], [-3.05, 6.37, 27.78], [3.0, 12.39, 27.88], [3.01, 8.54, 27.0], [-1.02, 5.43, 27.13], [-0.98, 1.54, 26.48], [0.98, 2.52, 37.8], [-5.07, 7.69, 37.25], [3.0, 4.54, 36.95], [-3.06, 9.88, 36.35], [-3.05, 6.77, 36.42], [0.98, 2.85, 35.54], [0.99, 5.09, 34.78], [-5.07, 10.31, 34.0], [0.99, 16.43, 34.03], [-3.05, 12.47, 33.22], [-3.05, 9.42, 33.28], [0.99, 5.46, 32.51], [-3.05, 7.67, 31.76], [0.98, 3.74, 30.93], [-5.07, 9.81, 31.03], [3.0, 5.9, 30.23], [-3.05, 12.01, 30.22], [-3.05, 8.0, 29.48], [-3.05, 10.24, 28.75], [0.97, 6.45, 27.8], [1.02, 3.29, 27.79], [-5.03, 8.57, 27.31], [3.01, 5.53, 27.14], [-3.04, 10.69, 26.54], [-1.04, 11.69, 37.8], [-1.03, 7.69, 37.25], [0.98, 13.71, 36.95], [0.98, 9.88, 36.35], [0.98, 6.77, 36.42], [-1.04, 12.03, 35.54], [-1.03, 14.26, 34.78], [-1.03, 10.31, 34.0], [-1.03, 7.26, 34.03], [0.98, 12.47, 33.22], [0.99, 9.42, 33.28], [-1.03, 14.64, 32.51], [0.99, 7.67, 31.76], [-1.03, 12.91, 30.94], [-1.03, 9.81, 31.03], [0.98, 15.06, 30.23], [0.98, 11.98, 30.21], [1.0, 8.04, 29.49], [0.99, 10.24, 28.69], [-1.01, 15.63, 27.81], [-1.06, 12.46, 27.79], [-1.07, 8.57, 27.31], [0.97, 14.61, 27.14], [0.93, 10.71, 26.49]], "largest_force_eV_per_A": 0.013}, "run_times": ["structure search with the learned potential PET-MAD and D3 (264 atoms): 510 s on 16 vCPUs (AMD EPYC).", "r²SCAN+rVV10 potentials and edges of a bulk crystal in our DFT code (6 atoms): 3 s on 16 vCPUs (AMD EPYC).", "HSE06 band edges of a bulk crystal in our DFT code (6 atoms): 5 s on 16 vCPUs (Intel Xeon).", "r²SCAN+rVV10 relaxation of a slab in our DFT code, 3 runs (72 to 264 atoms): 124 to 1,201 s each on 16 vCPUs (AMD EPYC).", "r²SCAN+rVV10 single point of a slab in our DFT code (264 atoms): 280 s on 60 vCPUs (Intel Xeon).", "r²SCAN+rVV10 single point of a slab in our DFT code, 2 runs (72 to 192 atoms): 97 to 315 s each on 16 vCPUs (AMD EPYC)."]}